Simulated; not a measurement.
{"property": "how strain changes a point defect's energies", "host": "β-Si3N4", "formula": "Si3N4", "defect": "a vacancy of Si", "symbol": "v_Si", "method": "Plane-wave PAW DFT, in a supercell of 168 sites with one k-point away from Γ, Gaussian smearing of 0.01 eV and no symmetry, at 0 K and without vibrations, dispersion or spin–orbit coupling. Each charge starts from its own lowest site, structure and spin, which a search of many sites, rebonded shapes and random moves had found in r²SCAN and HSE06, without strain and with an older build. HSE06 relaxed the atoms to 0.005 eV/Å without strain, and to 0.01 at each strain of the series. DD-r²SCAN and r²SCAN each moved the atoms again, without strain. Each method has its own lattice and elastic constants, and its cutoff's middle is 510 eV in HSE06, 570 eV in DD-r²SCAN and 570 eV in r²SCAN. DD-r²SCAN is a dielectric-dependent global hybrid on r²SCAN, whose 24.8% of exact exchange is the inverse of r²SCAN's optical permittivity. Each relaxed cell was searched for lower electronic states, with an open shell's net spin held. A strained one starts from the unstrained structure and magnetic order, so another form may come lower under strain. Dipoles come from the stress less the perfect supercell's, averaged over the defect's own symmetry. Charged formation energies have Kumagai and Oba's correction, with r²SCAN's static permittivity and its slope in the strain. Their dipoles take the band edge's own slope, in place of the program's estimated offset.", "known_error": "Against measurements, and as a share of their mean size, HSE06 missed the volumes of 12 dopants in Si, Ge, GaAs and diamond by 20% on average, the pressure shifts of 16 levels in Si, Ge, GaAs and InP by 19%, and the traceless dipoles of 6 defects in Si and diamond by 26%, with every clear sign right. Most of those levels' shifts are largely the band's own. No other host was checked, and so no oxide or nitride.", "definitions": "Strain and stress are positive in tension. The conventional cell's a lies along x and its b in the plane of x and y, and tensors are listed as xx, yy, zz, yz, xz and xy. The elastic dipole is minus the formation energy's slope in the strain, with the atoms' chemical potentials fixed. The relaxation volume is that energy's slope in the pressure, where 1 Å³ is 6.24 meV/GPa. It's the crystal's change of volume at a fixed number of sites. An atom's listed neighbours are only its nearest, and may leave out bonds that are over about a tenth longer. So these volumes and the series leave out the new site that a vacancy's atom may take elsewhere, which its formation volume and enthalpy would include. A charged defect's values depend on where its electrons go, and have the Fermi level tied to the valence band's top unless they name the conduction band. Where a strain splits either edge, dipoles and slopes take its mean, while the series takes the highest valence state and the lowest conduction one. Under biaxial strain the crystal is a film on the named plane with a free face, and under uniaxial stress a bar along the named direction with free sides, both by linear elasticity. Slopes are for the printed orientation under each equivalent plane or direction. The series takes at each sign the one that lowers the energy most, as if the defect could turn. Each charge is oriented and turned by itself, so the difference of two charges' printed slopes needn't be a level's. The values hold only for the printed form and its copies under the host's symmetry. Any form on an unlike site or along an unlike bond wasn't strained, though it can lie close in energy and have slopes of the other sign.", "notes": ["By the search it can also take the charge -4 and -3, at which it wasn't strained.", "All the methods share a supercell and k-point that needn't have the host's symmetry. Where an unpaired electron has nearly equal orbitals to choose from, that can pick one or turn the dipole."], "host_crystal": {"space_group": "P6_3/m", "a_b_c_Å": {"HSE06": [7.598, 7.598, 2.903], "DD-r²SCAN": [7.566, 7.566, 2.892], "r²SCAN": [7.605, 7.605, 2.906]}, "volume_per_atom_Å3": {"HSE06": 10.36, "DD-r²SCAN": 10.24, "r²SCAN": 10.4}, "bulk_modulus_GPa": {"HSE06": 257, "DD-r²SCAN": 269, "r²SCAN": 254}, "elastic_constants_in_HSE06_GPa": {"C11": 439, "C12": 199, "C13": 116, "C33": 571, "C44": 109, "C66": 120}, "band_gap_eV": {"HSE06": 5.78, "DD-r²SCAN": 7.01, "r²SCAN": 4.99}, "gap_under_pressure_meV_per_GPa": {"HSE06": 13.8, "DD-r²SCAN": 14.1, "r²SCAN": 14.4}, "dipole_to_add_per_unit_charge_for_the_conduction_band_in_HSE06_eV": [-4.3, -4.3, 21.1, 0.0, 0.0, 0.0]}, "states": [{"charge": 0, "net_spin_μB": 2, "structure_in_HSE06": {"point_group_within_0.04_Å": "1", "in_words": "One Si lies between the sites, with 4 N at 1.72 to 1.79 Å. One N lies between the sites, with 1 N at 1.50 Å and 2 Si at 1.72 to 1.76 Å. A site of Si, which in the perfect crystal has 4 neighbours at a mean 1.73 Å, is empty, with 3 N at 1.67 to 1.82 Å from its middle. A site of Si, which in the perfect crystal has 4 neighbours at a mean 1.73 Å, is empty, with 3 N at 1.80 to 1.87 Å from its middle. A site of N, which in the perfect crystal has 3 neighbours at a mean 1.73 Å, is empty, with 1 Si at 1.79 Å from its middle. The host's other largest moves are N by 0.41 Å and N by 0.32 Å. The largest moments, in μB, are 0.70 on N and 0.70 on N.", "nearest_atoms_Å": ["Si -0.64 -0.72 0.00", "N 1.03 -0.28 0.00", "N 1.82 -1.55 0.00", "N -0.75 -1.63 -1.48", "N -0.75 -1.63 1.48", "Si 2.11 1.12 0.00", "N -2.15 0.23 0.00", "N -0.98 2.60 -1.55", "N -1.01 2.60 1.57"]}, "Bader_charges_and_volumes_in_HSE06": "Si +3.17 e and 3.4 Å³; N -1.55 e and 12.9 Å³; the perfect host's N -2.39 e and 15.7 Å³; the perfect host's Si +3.19 e and 3.2 Å³", "elastic_dipole_eV": {"HSE06": [-0.8, -7.2, 1.1, -0.2, -0.1, 5.5], "DD-r²SCAN": [-0.5, -7.4, 0.8, -0.1, 0.0, 5.5], "r²SCAN": [-0.6, -6.6, 1.2, -0.6, -0.4, 5.9]}, "relaxation_volume_Å3": {"HSE06": -1.5, "DD-r²SCAN": -1.5, "r²SCAN": -1.3}, "slopes_of_the_formation_energy": {"meV_per_%_of_biaxial_strain": {"(0 0 1)": {"HSE06": 84, "DD-r²SCAN": 83, "r²SCAN": 77}}, "meV_per_%_of_strain_under_uniaxial_stress": {"[1 0 0]": {"HSE06": -22, "DD-r²SCAN": -25, "r²SCAN": -20}, "[1 1 0]": {"HSE06": -21, "DD-r²SCAN": -19, "r²SCAN": -29}, "[0 1 0]": {"HSE06": 115, "DD-r²SCAN": 116, "r²SCAN": 116}}}}, {"charge": -1, "net_spin_μB": 1, "structure_in_HSE06": {"point_group_within_0.04_Å": "1", "in_words": "One Si lies between the sites, with 4 N at 1.72 to 1.78 Å. One N lies between the sites, with 1 N at 1.50 Å and 2 Si at 1.72 to 1.77 Å. A site of Si, which in the perfect crystal has 4 neighbours at a mean 1.73 Å, is empty, with 3 N at 1.68 to 1.82 Å from its middle. A site of Si, which in the perfect crystal has 4 neighbours at a mean 1.73 Å, is empty, with 3 N at 1.81 to 1.95 Å from its middle. A site of N, which in the perfect crystal has 3 neighbours at a mean 1.73 Å, is empty, with 1 Si at 1.79 Å from its middle. The host's other largest moves are N by 0.43 Å and N by 0.32 Å. The largest moments, in μB, are 0.69 on N.", "nearest_atoms_Å": ["Si -0.64 -0.73 -0.01", "N 1.03 -0.28 0.00", "N 1.82 -1.55 0.00", "N -0.75 -1.64 -1.48", "N -0.75 -1.64 1.48", "Si 2.10 1.12 0.00", "N -2.14 0.22 0.01", "N -0.93 2.61 -1.52", "N -1.15 2.65 1.64"]}, "Bader_charges_and_volumes_in_HSE06": "Si +3.17 e and 3.4 Å³; N -1.55 e and 12.9 Å³", "elastic_dipole_eV": {"HSE06": [-3.6, -4.3, 1.5, -0.6, -1.2, 6.6], "DD-r²SCAN": [-3.6, -4.2, 1.4, -0.6, -1.2, 6.7], "r²SCAN": [-3.0, -4.0, 1.0, -0.5, -1.0, 6.5]}, "relaxation_volume_Å3": {"HSE06": -1.4, "DD-r²SCAN": -1.4, "r²SCAN": -1.3}, "relaxation_volume_with_the_Fermi_level_at_the_conduction_band_Å3": {"HSE06": -3.6, "DD-r²SCAN": -3.6, "r²SCAN": -3.6}, "slopes_of_the_formation_energy": {"meV_per_%_of_biaxial_strain": {"(0 0 1)": {"HSE06": 85, "DD-r²SCAN": 84, "r²SCAN": 74}}, "meV_per_%_of_strain_under_uniaxial_stress": {"[1 0 0]": {"HSE06": 19, "DD-r²SCAN": 20, "r²SCAN": 15}, "[1 1 0]": {"HSE06": -54, "DD-r²SCAN": -57, "r²SCAN": -55}, "[0 1 0]": {"HSE06": 108, "DD-r²SCAN": 110, "r²SCAN": 104}}}}, {"charge": -2, "net_spin_μB": 0, "structure_in_HSE06": {"point_group_within_0.1_Å": "m", "in_words": "One Si lies between the sites, with 4 N at 1.72 to 1.78 Å. One N lies between the sites, with 1 N at 1.50 Å and 2 Si at 1.72 to 1.77 Å. A site of Si, which in the perfect crystal has 4 neighbours at a mean 1.73 Å, is empty, with 3 N at 1.68 to 1.82 Å from its middle. A site of Si, which in the perfect crystal has 4 neighbours at a mean 1.73 Å, is empty, with 3 N at 1.82 to 1.86 Å from its middle. A site of N, which in the perfect crystal has 3 neighbours at a mean 1.73 Å, is empty, with 1 Si at 1.78 Å from its middle. The host's other largest moves are N by 0.43 Å and N by 0.31 Å.", "nearest_atoms_Å": ["Si -0.64 -0.71 0.00", "N 1.03 -0.28 0.00", "N 1.82 -1.55 0.00", "N -0.75 -1.64 -1.48", "N -0.75 -1.64 1.48", "Si 2.10 1.13 0.00", "N -2.15 0.21 0.00", "N -0.91 2.60 -1.56", "N -0.91 2.60 1.56"]}, "Bader_charges_and_volumes_in_HSE06": "Si +3.17 e and 3.5 Å³; N -1.55 e and 12.9 Å³", "elastic_dipole_eV": {"HSE06": [-5.3, -4.6, 4.7, 0.0, 0.0, 5.4], "DD-r²SCAN": [-5.4, -4.6, 4.8, 0.0, 0.0, 5.7], "r²SCAN": [-4.6, -4.0, 4.8, 0.0, 0.0, 5.4]}, "relaxation_volume_Å3": {"HSE06": -1.2, "DD-r²SCAN": -1.2, "r²SCAN": -1.0}, "relaxation_volume_with_the_Fermi_level_at_the_conduction_band_Å3": {"HSE06": -5.6, "DD-r²SCAN": -5.7, "r²SCAN": -5.6}, "slopes_of_the_formation_energy": {"meV_per_%_of_biaxial_strain": {"(0 0 1)": {"HSE06": 118, "DD-r²SCAN": 119, "r²SCAN": 105}}, "meV_per_%_of_strain_under_uniaxial_stress": {"[1 0 0]": {"HSE06": 39, "DD-r²SCAN": 40, "r²SCAN": 34}, "[1 1 0]": {"HSE06": -36, "DD-r²SCAN": -38, "r²SCAN": -38}, "[0 1 0]": {"HSE06": 98, "DD-r²SCAN": 102, "r²SCAN": 95}}}}], "levels": [{"transition": "(0/-1)", "above_the_valence_band_eV": {"HSE06": 1.2, "DD-r²SCAN": 1.82, "r²SCAN": 0.64}, "growth_of_its_distance_from_the_valence_band_meV_per_GPa": {"HSE06": 1, "DD-r²SCAN": 1, "r²SCAN": 0}, "growth_of_its_distance_from_the_conduction_band_meV_per_GPa": {"HSE06": 13, "DD-r²SCAN": 13, "r²SCAN": 14}}, {"transition": "(-1/-2)", "above_the_valence_band_eV": {"HSE06": 1.67, "DD-r²SCAN": 2.3, "r²SCAN": 1.12}, "growth_of_its_distance_from_the_valence_band_meV_per_GPa": {"HSE06": 1, "DD-r²SCAN": 1, "r²SCAN": 2}, "growth_of_its_distance_from_the_conduction_band_meV_per_GPa": {"HSE06": 13, "DD-r²SCAN": 13, "r²SCAN": 12}}], "agreement_of_the_methods": "Each of the defect's volumes and slopes has 3 methods. Of the 19 that aren't close to zero, they agree on every sign, and their range is a median 8% of the largest size. With r²SCAN in a supercell of 336 sites with its own shape and k-point, the relaxation volume of the charge 0 is -1.5 Å³ against -1.3, which differs by 2% of the host's volume per atom. Its dipole's components change by up to 0.7 eV and its principal values by 0.7, of at most 10.2. With r²SCAN in a supercell of 336 sites with its own shape and k-point, the relaxation volume of the charge -1 is -1.6 Å³ against -1.3, which differs by 3% of the host's volume per atom. Its dipole's components change by up to 0.9 eV and its principal values by 0.9, of at most 10.0. With r²SCAN in a supercell of 336 sites with its own shape and k-point, the relaxation volume of the charge -2 is -1.2 Å³ against -1.0, which differs by 2% of the host's volume per atom. Its dipole's components change by up to 0.9 eV and its principal values by 1.0, of at most 9.7.", "series_in_HSE06": {"hydrostatic_pressure": {"volume_change_%": [-1.5, 0.0, 1.5], "pressure_GPa": [3.96, 0.0, -3.74], "band_gap_eV": [5.837, 5.784, 5.731], "charge_0": {"change_in_formation_energy_meV": [-49, 0, 21], "mean_distance_from_an_empty_site_of_Si_to_its_neighbours_less_any_that_has_left_its_site_Å": [1.778, 1.803, 1.834]}, "charge_-1": {"change_in_formation_energy_meV": [-45, 0, 22], "mean_distance_from_an_empty_site_of_Si_to_its_neighbours_less_any_that_has_left_its_site_Å": [1.795, 1.817, 1.838]}, "charge_-2": {"change_in_formation_energy_meV": [-40, 0, 17], "mean_distance_from_an_empty_site_of_Si_to_its_neighbours_less_any_that_has_left_its_site_Å": [1.786, 1.808, 1.829]}, "(0/-1)_above_the_valence_band_eV": [1.205, 1.201, 1.203], "(-1/-2)_above_the_valence_band_eV": [1.676, 1.671, 1.665]}, "biaxial_strain_on_(0 0 1)": {"strain_%": [-2.0, -1.0, 0.0, 1.0, 2.0], "stress_GPa": [-12.24, -6.02, 0.0, 5.8, 11.34], "volume_change_per_unit_strain": 1.59, "band_gap_eV": [5.433, 5.61, 5.784, 5.918, 5.763], "rise_of_the_valence_top_beyond_its_mean_slope_meV": [2, 1, 0, 1, 4], "charge_0": {"change_in_formation_energy_meV": [-264, -109, 0, 51, 55], "mean_distance_from_an_empty_site_of_Si_to_its_neighbours_less_any_that_has_left_its_site_Å": [1.757, 1.78, 1.803, 1.834, 1.856]}, "charge_-1": {"change_in_formation_energy_meV": [-268, -108, 0, 58, 63], "mean_distance_from_an_empty_site_of_Si_to_its_neighbours_less_any_that_has_left_its_site_Å": [1.775, 1.796, 1.817, 1.838, 1.858]}, "charge_-2": {"change_in_formation_energy_meV": [-333, -140, 0, 88, 120], "mean_distance_from_an_empty_site_of_Si_to_its_neighbours_less_any_that_has_left_its_site_Å": [1.765, 1.786, 1.808, 1.829, 1.851]}, "(0/-1)_above_the_valence_band_eV": [1.198, 1.202, 1.201, 1.208, 1.21], "(-1/-2)_above_the_valence_band_eV": [1.606, 1.639, 1.671, 1.701, 1.728]}, "uniaxial_stress_along_[1 0 0]_unless_another_is_named": {"strain_%": [-1.0, 0.0, 1.0], "stress_GPa": [-3.38, 0.0, 3.43], "volume_change_per_unit_strain": 0.46, "band_gap_eV": [5.732, 5.784, 5.831], "charge_0": {"direction": ["[0 1 0]", null, "[1 0 0]"], "change_in_formation_energy_meV": [-118, 0, -25], "mean_distance_from_an_empty_site_of_Si_to_its_neighbours_less_any_that_has_left_its_site_Å": [1.798, 1.803, 1.804]}, "charge_-1": {"direction": ["[0 1 0]", null, "[1 1 0]"], "change_in_formation_energy_meV": [-112, 0, -64], "mean_distance_from_an_empty_site_of_Si_to_its_neighbours_less_any_that_has_left_its_site_Å": [1.812, 1.817, 1.827]}, "charge_-2": {"direction": ["[0 1 0]", null, "[1 1 0]"], "change_in_formation_energy_meV": [-103, 0, -46], "mean_distance_from_an_empty_site_of_Si_to_its_neighbours_less_any_that_has_left_its_site_Å": [1.801, 1.808, 1.817]}, "(0/-1)_above_the_valence_band_eV": [1.208, 1.201, 1.163], "(-1/-2)_above_the_valence_band_eV": [1.68, 1.671, 1.688]}}, "run_times": ["HSE06 relaxation and search for lower states of the perfect supercell, in the DFT code (168 atoms): 25 s on one H200.", "HSE06 relaxation and search for lower states, in the DFT code, 2 runs (167 atoms): 28 to 40 s each on one H200.", "HSE06 relaxations and searches for lower states under strain of the perfect supercell, in the DFT code, 4 runs (168 atoms): 36 to 72 s each on one H200.", "HSE06 relaxations and searches for lower states under strain, in the DFT code, 3 runs (167 atoms): 133 to 242 s each on one H200.", "HSE06 relaxations and searches for lower states under strain of the perfect supercell, in the DFT code (168 atoms): 38 s on one H100.", "HSE06 relaxation and search for lower states, in the DFT code (167 atoms): 27 s on one H100.", "DD-r²SCAN relaxation and search for lower states of the perfect supercell, in the DFT code (168 atoms): 33 s on one H100.", "DD-r²SCAN relaxation and search for lower states, in the DFT code, 3 runs (167 atoms): 36 to 55 s each on one H200.", "r²SCAN relaxation and search for lower states of the perfect supercell, in the DFT code (168 atoms): 95 s on 8 vCPUs (AMD EPYC).", "r²SCAN relaxation and search for lower states, in the DFT code, 3 runs (167 atoms): 102 to 263 s each on 8 vCPUs (AMD EPYC).", "r²SCAN relaxation and search for lower states of the perfect supercell, in the DFT code (336 atoms): 179 s on 16 vCPUs (AMD EPYC).", "r²SCAN relaxation and search for lower states, in the DFT code, 3 runs (335 atoms): 201 to 511 s each on 16 vCPUs (AMD EPYC)."]}